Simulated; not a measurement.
{"formula": "Ta6Mo2Rh", "space_group": "C2/m", "property": "Bader charges", "method": {"name": "r²SCAN, with Bader's analysis of the density", "program": "our DFT code", "known_error": "In our tests on over 100 crystals, our DFT code's and VASP's mean charges of an element differed by 0.01 e in the median, and by about 0.3 e at most, in perchlorates, where our DFT code's match a calculation with all the electrons."}, "notes": ["A Bader charge is not an oxidation state: in a salt it's usually smaller, and in an alloy it also counts how the atoms share the space.", "Our own script averages the atoms' charges, and gives any maximum of the density on a bond between two like atoms of a non-metal or metalloid to those atoms.", "Electrons between the atoms, as in an electride, count as an atom's unless the density has a maximum there.", "The values leave out spin–orbit coupling."], "structure": {"cell": {"a": 13.395, "b": 4.532, "c": 5.433, "beta": 112.78}, "sites": [["Ta", "4i", 0.1148, 0, 0.5504], ["Ta", "4i", 0.2225, 0, 0.1235], ["Ta", "4i", 0.4469, 0, 0.2173], ["Mo", "4i", 0.3358, 0, 0.6708], ["Rh", "2a", 0, 0, 0]], "relaxed_in": "r²SCAN", "starting_structure": "a guess, made by putting other elements into another crystal's structure, and relaxing or resizing it with learned potentials"}, "values": {"mean_charges_e": {"Ta": 0.43, "Mo": -0.56, "Rh": -1.46}, "mean_basin_volumes_Å3": {"Ta": 16.2, "Mo": 17.6, "Rh": 19.4}}, "ground_state": {"method": "r²SCAN", "program": "our DFT code", "energy_above_hull_meV_per_atom": 0, "magnetic_order": "none"}, "run_times": {"this_property": ["Our DFT code, r²SCAN single point with Bader charges (9 atoms, 576 k-points): 19 s on 16 vCPUs (AMD EPYC)."]}}